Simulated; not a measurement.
{"formula": "CsBeBr3", "space_group": "C2/m", "property": "relaxed structure and formation energy", "method": {"name": "r²SCAN+rVV10", "program": "dft"}, "notes": ["A learned potential took the relaxation's first steps, and DFT finished it. No distortion of lower symmetry was looked for, except any that an order of spins or orbitals brings, so the crystal may be unstable against one.", "The hull is built from a list of measured and predicted phases of these elements, in the same method. Most of those were relaxed by a learned potential and then loosely by DFT, which in a few left the potential's cell as it was.", "A label such as Br1 counts that element's sites, in the structure's order.", "The formation energy is relative to bcc Cs, hcp Be and solid Br₂.", "Our list of phases has no other structure of this formula, so none was compared.", "The gap of a halide in r²SCAN+rVV10 is typically 25 to 35% too narrow, by our tests."], "structure": {"cell": {"a": 11.577, "b": 9.503, "c": 5.777, "beta": 90.73}, "sites": [["Cs", "4i", 0.1735, 0, 0.7247], ["Be", "4g", 0, 0.3457, 0], ["Br", "4i", 0.3961, 0, 0.2051], ["Br", "8j", 0.1076, 0.2205, 0.2238]], "relaxed_in": "r²SCAN+rVV10", "before_relaxation": {"source": "a guess, made by putting other elements into another crystal's structure, and relaxing or resizing it with learned potentials", "space_group": "C2/m", "cell": {"a": 11.892, "b": 9.52, "c": 5.927, "beta": 91.66}, "sites": [["Cs", "4i", 0.1725, 0, 0.7258], ["Be", "4g", 0, 0.3448, 0], ["Br", "4i", 0.3991, 0, 0.1966], ["Br", "8j", 0.106, 0.2196, 0.2185]]}}, "values": {"formation_energy_eV_per_atom": -1.577, "energy_above_hull_meV_per_atom": 0, "cohesive_energy_eV_per_atom": 3.4, "band_gap_eV": 5.58, "gap_is_direct": false, "least_direct_gap_eV": 5.62, "density_g_per_cm3": 3.99, "volume_Å3_per_atom": 31.78, "magnetic_order": "none", "dimensions_of_bonding": 3, "is_polar": false, "nearest_neighbours_Å": {"Be–Br": 2.14, "Cs–Br": 3.65}, "neighbours": {"Cs": "10 Br at 3.65 to 3.98 Å", "Be": "4 Br (2 at 2.14 and 2 at 2.24 Å) [BeBr₄ tetrahedron, angles 98 to 113°]", "Br1": "2 Be at 2.24 Å (82° apart) and 2 Cs at 3.76 and 3.98 Å", "Br2": "1 Be at 2.14 Å and 4 Cs (2 at 3.65, 1 at 3.68 and 1 at 3.88 Å)"}, "shortest_distances_of_other_pairs_Å": {"Be–Be": 2.93}, "lowest_mixture_of_other_formulas": [{"formula": "CsBe2Br5", "space_group": "C2", "share_of_atoms": 0.533, "formation_energy_eV_per_atom": -1.417, "structure_is_by_analogy": true}, {"formula": "Cs2BeBr4", "space_group": "Pnma", "share_of_atoms": 0.467, "formation_energy_eV_per_atom": -1.754, "structure_is_by_analogy": true}], "energy_above_that_mixture_meV_per_atom": -2}, "notes_on_the_results": {"notes": ["Through its 4 Br, Be shares an edge with 1 Be. That count leaves out Cs.", "The relaxed crystal is itself among the listed phases, one built by analogy with a form of RbBeBr₃.", "No moments survive from a start with parallel spins.", "The band gap is indirect, from a point near k = (0.32, 0, 0.27) to Γ. The least direct gap lies at Γ. Here k is in the reciprocal axes of the conventional cell."], "on_the_method": {"known_error": "On compounds with a large volume per atom in our tests, it missed measured formation enthalpies by 0.06 eV per atom and volumes by 1.7% on average. Its competing phases and elements may have used any of our builds. Put on one zero, their energies agreed within 0.13 meV per atom in nine of ten, but about one magnetic run in fifty ended in another state."}}, "run_times": {"relaxation_and_ground_state": ["The learned potential PET-MAD, first guess at the structure, which DFT may not use (10 atoms): 12 s on 4 vCPUs (Intel Xeon).", "r²SCAN+rVV10 single point (10 atoms, 30 k-points, spin-polarised): 11 s on 4 vCPUs (Intel Xeon).", "r²SCAN+rVV10 single point (10 atoms, 120 k-points): 5 s on 16 vCPUs (AMD EPYC).", "r²SCAN+rVV10 relaxation (10 atoms, 30 k-points, 5 steps): 5 s on 16 vCPUs (AMD EPYC).", "r²SCAN+rVV10 single point with band energies, 2 runs (10 atoms, 30 k-points): 6 s (bands at 76 k-points) and 7 s (bands at 39 k-points) on 16 vCPUs.", "r²SCAN+rVV10 single point with band energies (10 atoms, 30 k-points, bands at 15 k-points): 9 s on 4 vCPUs (Intel Xeon).", "Together these used 8.3 vCPU-minutes."]}}